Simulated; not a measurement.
{"material": "C2/m As₂Te₃(001) on R3m InGaZnO₄(11-20)", "family": "junctions of semiconductors and insulators", "design": {"substrate": "InGaZnO4", "film": "As2Te3", "fit": 1}, "method": "One abrupt interface between two stoichiometric slabs in vacuum, at 0 K, with the film strained to the substrate. Indices are on the axes of each space group's standard setting. Each crystal was relaxed beforehand in r²SCAN+rVV10 in VASP. The learned potential PET-MAD ranked its faces and endings, and with D3 chose the arrangement, and but for magnetic metals and some other magnets set the film's thinning and inner displacements and each slab's far face, which DFT holds as they are. r²SCAN+rVV10 in our DFT code (PAW, 480 eV, dipole correction) relaxed up to 6 Å on each side of the interface, and the same atoms of each slab alone, for up to three pairs of endings. The values are those of the pair with the highest work of separation less the cost of its two cuts, which is the potential's less what the bare slabs gain in DFT. Band edges are those of the unstrained bulk crystals in HSE06, plus any spin–orbit shift from r²SCAN in VASP, lined up by the atoms' potentials in each slab's middle, and followed to the interface along any field there.", "check_against_measurements": {"summary": "The valence offsets were compared with published measurements on 103 pairs, whatever face was measured, and the conduction offsets on 40, many of them derived from measured gaps. They were 0.91 and 0.93 eV off (root mean square). Half of the valence offsets were within 0.38 eV, but 19 missed by over 1 eV, and the worst by 3.9 eV. Sorted afterwards, those with a face that is said to be made neutral by a partly filled plane, or with a warning of a field, did no better than predicting no change, and those with a gap of over 6 eV were about 1.2 eV off. The work and the dipole are unchecked. About a fifth of the library was added after this comparison: most of its magnets, ordered alloys and semimetals, every crystal of over 24 atoms, and those with Pr, Nd or a noble gas.", "properties": {"valence offset": {"bar": "missed, with a mean error in a change of 0.92 eV, against a bar of 0.35 and 1.76 for predicting no change", "least_change_taken_as_resolved": "0.95 eV"}, "conduction offset": {"bar": "missed, with a mean error in a change of 0.70 eV, against a bar of 0.35 and 1.42 for predicting no change", "least_change_taken_as_resolved": "0.95 eV"}}}, "known_limit": "Our DFT code often warns that a k-mesh, which is shifted off Γ, lacks the crystal's symmetry. For 107 bulk crystals with that warning, the HSE06 gaps were within 0.1 eV of VASP's. Its effect on the slabs is untested.", "warnings": ["Spin–orbit coupling may close or invert As₂Te₃'s gap, which these edges don't allow for, so they may be out by a few tenths of an eV.", "InGaZnO₄ is a small ordered cell, which stands for a crystal whose mixed atoms are usually disordered. Its gap and band edges may differ from a random one's by a few tenths of an eV.", "Nothing tests how far the two crystals would react in time, or whether this interface could be grown. Other faces, endings or oxygen contents can give very different values."], "substrate": {"formula": "InGaZnO4", "space_group": "R3m", "lattice_lengths_A": [3.31, 3.31, 25.721], "face": "(11-20)", "cells_in_the_ending": 1, "outer_planes_before_relaxing": "InGaZnO₄, InGaZnO₄ at 1.7 Å", "on_the_relaxed_bare_face": "each element's outermost atom lies at a depth of 0.0 Å for O, 0.3 Å for In, 0.3 Å for Ga and 0.4 Å for Zn", "hse06_gap_eV": 2.99, "r2scan_rvv10_gap_without_spin_orbit_coupling_eV": 1.71, "spin_orbit_coupling_included": true, "bare_ionisation_energy_eV": 7.15, "bare_electron_affinity_eV": 4.16}, "film": {"formula": "As2Te3", "space_group": "C2/m", "lattice_lengths_A": [14.653, 4.022, 10.022], "face": "(001)", "cells_in_the_ending": 1, "outer_planes_before_relaxing": "As, Te at 1.0 Å, Te at 1.5 Å, As at 3.0 Å", "on_the_relaxed_bare_face": "each element's outermost atom lies at a depth of 0.0 Å for As and 0.8 Å for Te", "note": "The lattice lengths are the unstrained crystal's, and the bare levels the strained film's.", "hse06_gap_eV": 0.67, "r2scan_rvv10_gap_without_spin_orbit_coupling_eV": 0.57, "spin_orbit_coupling_included": true, "bare_ionisation_energy_eV": 4.85, "bare_electron_affinity_eV": 4.18}, "fit": "5 cells of As₂Te₃(001) on 3 of InGaZnO₄(11-20), with [130] along [2-201], in 147.5 Å² and 381 atoms; the film is strained by +3.1% and −2.9% in the plane and +0.5% along its normal", "values": {"valence_offset_eV": 2.07, "conduction_offset_eV": -0.25, "work_of_separation_J_per_m2": 0.44, "shortest_distance_across_A": 1.84, "interface_dipole_eV": -0.23, "alignment": "straddling (type I), with the lower conduction edge in As₂Te₃ and the higher valence edge in As₂Te₃"}, "standard_errors": {}, "definitions": {"valence_offset_eV": "The film's valence edge less the substrate's.", "conduction_offset_eV": "The film's conduction edge less the substrate's.", "work_of_separation_J_per_m2": "The energy to part the interface into two relaxed slabs, with the film still strained.", "shortest_distance_across_A": "The shortest distance between an atom of the substrate and one of the film.", "interface_dipole_eV": "How far joining raises the film's levels against the substrate's, from where a common vacuum level puts them."}, "search": ["the learned potential PET-MAD, with D3's dispersion, relaxed 32 placings, and has a work of separation of 0.49 J/m² for this one", "InGaZnO₄ ends, before relaxing and in one cell of its face, in InGaZnO₄, InGaZnO₄ at 1.7 Å", "As₂Te₃ ends, before relaxing and in one cell of its face, in As, Te at 1.0 Å, Te at 1.5 Å, As at 3.0 Å"], "other_endings": [], "bonding": "shortest distance across 1.84 Å (As–O, the film's atom first); contacts within 1.17 times their covalent radii and 0.7 Å of both atoms' shortest: As–O 1.4 per nm² at 1.84–1.86 Å, As–Ga 0.7 per nm² at 2.49 Å, As–Zn 0.7 per nm² at 2.60 Å, Te–Zn 0.7 per nm² at 2.63 Å, As–In 0.7 per nm² at 2.68 Å, Te–Ga 0.7 per nm² at 3.02 Å, Te–In 0.7 per nm² at 3.07 Å", "structure": {"cell_A": [[-3.822, 8.574, 0.0], [-13.377, -8.574, 0.0], [0.0, 0.0, 60.48]], "symbols": "Zn In Ga O O O O Zn In Ga O O O O Zn In Ga O O O O Zn In Ga O O O O Zn In Ga O O O O Zn In Ga O O O O Zn In Ga O O O O Zn In Ga O O O O Zn In Ga O O O O Zn In Ga O O O O Zn In Ga O O O O Zn In Ga O O O O Zn In Ga O O O O Zn In Ga O O O O Zn In Ga O O O O Zn In Ga O O O O Zn In Ga O O O O Zn In Ga O O O O Zn In Ga O O O O Zn In Ga O O O O Zn In Ga O O O O Zn In Ga O O O O Zn In Ga O O O O Zn In Ga O O O O Zn In Ga O O O O Zn In Ga O O O O Zn In Ga O O O O Zn In Ga O O O O Zn In Ga O O O O Zn In Ga O O O O Zn In Ga O O O O Zn In Ga O O O O Zn In Ga O O O O As Te Te As Te Te As Te Te As As Te Te As Te Te As Te Te As As Te Te As Te Te As Te Te As As Te Te As Te Te As Te Te As As Te Te As Te Te As Te Te As As Te Te As Te Te As Te Te As As Te Te As Te Te As Te Te As As Te Te As Te Te As Te Te As As Te Te As Te Te As Te Te As As Te Te As Te Te As Te Te As As Te Te As Te Te As Te Te As As Te Te As Te Te As Te Te As As Te Te As Te Te As Te Te As As Te Te As Te Te As Te Te As As Te Te As Te Te As Te Te As", "substrate_atoms": 231, "positions_from_the_learned_potential_A": [[-5.37, 0.28, 6.89], [-9.53, 3.44, 6.78], [-4.01, -2.56, 6.79], [-5.86, -2.84, 6.67], [-3.81, -0.74, 6.55], [-7.58, 4.18, 6.52], [-5.42, 2.14, 6.63], [-8.55, -0.01, 8.18], [-6.66, 3.05, 8.19], [-4.81, 6.09, 8.28], [-6.7, 6.1, 8.34], [-0.88, -0.51, 8.16], [-10.59, 4.14, 8.51], [-8.55, 2.0, 8.19], [-5.71, -0.02, 9.94], [-9.55, 2.96, 9.95], [-7.65, 6.05, 9.96], [-5.73, -2.4, 9.93], [-3.78, -0.5, 9.89], [-7.68, 4.1, 9.92], [-5.75, 1.94, 9.92], [-8.6, 0.01, 11.58], [-6.69, 3.03, 11.58], [-4.78, 6.06, 11.58], [-6.69, 6.07, 11.58], [-0.96, -0.55, 11.58], [-10.51, 4.11, 11.58], [-8.6, 1.97, 11.58], [-5.73, 0.01, 13.24], [-9.55, 3.03, 13.24], [-7.64, 6.06, 13.24], [-5.73, -2.5, 13.24], [-3.82, -0.55, 13.24], [-7.64, 4.11, 13.24], [-5.73, 1.97, 13.24], [-8.6, 0.01, 14.89], [-6.69, 3.03, 14.89], [-4.78, 6.06, 14.89], [-6.69, 6.07, 14.89], [-0.96, -0.55, 14.89], [-10.51, 4.11, 14.89], [-8.6, 1.97, 14.89], [-5.73, 0.01, 16.55], [-9.55, 3.03, 16.55], [-7.64, 6.06, 16.55], [-5.73, -2.5, 16.55], [-3.82, -0.55, 16.55], [-7.64, 4.11, 16.55], [-5.73, 1.97, 16.55], [-8.6, 0.01, 18.2], [-6.69, 3.03, 18.2], [-4.78, 6.06, 18.2], [-6.69, 6.07, 18.2], [-0.96, -0.55, 18.2], [-10.51, 4.11, 18.2], [-8.6, 1.97, 18.2], [-5.75, 0.02, 19.82], [-9.54, 3.0, 19.84], [-7.66, 6.05, 19.81], [-5.74, -2.48, 19.85], [-3.86, -0.54, 19.83], [-7.65, 4.09, 19.86], [-5.73, 2.0, 19.87], [-8.59, 0.07, 21.58], [-6.67, 3.09, 21.56], [-4.76, 6.15, 21.48], [-6.65, 6.08, 21.41], [-0.97, -0.43, 21.41], [-10.53, 4.1, 21.37], [-8.6, 2.03, 21.61], [-5.57, 0.07, 22.9], [-9.49, 3.36, 23.14], [-7.77, 6.01, 22.99], [-5.83, -2.8, 23.13], [-3.82, -0.71, 23.13], [-7.52, 4.19, 23.21], [-5.63, 1.93, 22.99], [-13.01, -8.29, 6.89], [-3.8, 3.44, 6.78], [-15.48, -2.56, 6.79], [-3.95, 5.73, 6.67], [-15.27, -0.74, 6.55], [-15.22, -4.39, 6.52], [-13.06, -6.43, 6.63], [-2.82, -0.01, 8.18], [-14.31, -5.52, 8.19], [-12.45, -2.49, 8.28], [-14.34, -2.48, 8.34], [-12.35, -0.51, 8.16], [-4.85, 4.14, 8.51], [-2.82, 2.0, 8.19], [-17.18, -0.02, 9.94], [-3.82, 2.96, 9.95], [-15.29, -2.52, 9.96], [-3.82, 6.18, 9.93], [-15.24, -0.5, 9.89], [-1.95, 4.1, 9.92], [-13.4, -6.63, 9.92], [-2.87, 0.01, 11.58], [-14.33, -5.54, 11.58], [-12.42, -2.52, 11.58], [-14.33, -2.5, 11.58], [-12.42, -0.55, 11.58], [-4.78, 4.11, 11.58], [-2.87, 1.97, 11.58], [-13.38, -8.57, 13.24], [-3.82, 3.03, 13.24], [-15.29, -2.52, 13.24], [-3.82, 6.07, 13.24], [-15.29, -0.55, 13.24], [-1.91, 4.11, 13.24], [-13.38, -6.6, 13.24], [-2.87, 0.01, 14.89], [-14.33, -5.54, 14.89], [-12.42, -2.52, 14.89], [-14.33, -2.5, 14.89], [-12.42, -0.55, 14.89], [-4.78, 4.11, 14.89], [-2.87, 1.97, 14.89], [-13.38, -8.57, 16.55], [-3.82, 3.03, 16.55], [-15.29, -2.52, 16.55], [-3.82, 6.07, 16.55], [-15.29, -0.55, 16.55], [-1.91, 4.11, 16.55], [-13.38, -6.6, 16.55], [-2.87, 0.01, 18.2], [-14.33, -5.54, 18.2], [-12.42, -2.52, 18.2], [-14.33, -2.5, 18.2], [-12.42, -0.55, 18.2], [-4.78, 4.11, 18.2], [-2.87, 1.97, 18.2], [-17.15, 0.0, 19.78], [-3.81, 3.05, 19.83], [-15.26, -2.54, 19.85], [-3.78, 6.12, 19.83], [-15.21, -0.5, 19.93], [-1.89, 4.09, 19.89], [-13.35, -6.62, 19.82], [-2.89, -0.07, 21.49], [-14.32, -5.68, 21.56], [-12.43, -2.52, 21.52], [-14.33, -2.43, 21.53], [-12.3, -0.54, 21.64], [-4.73, 4.2, 21.52], [-2.86, 1.91, 21.47], [-16.97, -0.02, 22.91], [-3.83, 2.99, 23.01], [-15.38, -2.66, 23.07], [-3.74, 6.5, 23.03], [-14.9, -0.56, 23.38], [-2.01, 4.04, 23.13], [-13.08, -6.68, 23.08], [-11.1, 0.28, 6.89], [-11.44, -5.14, 6.78], [-9.75, -2.56, 6.79], [-11.59, -2.84, 6.67], [-9.54, -0.74, 6.55], [-9.49, -4.39, 6.52], [-11.15, 2.14, 6.63], [-14.28, -0.01, 8.18], [-12.4, 3.05, 8.19], [-6.72, -2.49, 8.28], [-8.61, -2.48, 8.34], [-6.62, -0.51, 8.16], [-12.5, -4.44, 8.51], [-10.46, -6.57, 8.19], [-11.45, -0.02, 9.94], [-11.46, -5.61, 9.95], [-9.56, -2.52, 9.96], [-11.46, -2.4, 9.93], [-9.51, -0.5, 9.89], [-9.59, -4.48, 9.92], [-11.49, 1.94, 9.92], [-14.33, 0.01, 11.58], [-12.42, 3.03, 11.58], [-6.69, -2.52, 11.58], [-8.6, -2.5, 11.58], [-6.69, -0.55, 11.58], [-12.42, -4.47, 11.58], [-10.51, -6.6, 11.58], [-11.47, 0.01, 13.24], [-11.47, -5.54, 13.24], [-9.55, -2.52, 13.24], [-11.47, -2.5, 13.24], [-9.55, -0.55, 13.24], [-9.55, -4.47, 13.24], [-11.47, 1.97, 13.24], [-14.33, 0.01, 14.89], [-12.42, 3.03, 14.89], [-6.69, -2.52, 14.89], [-8.6, -2.5, 14.89], [-6.69, -0.55, 14.89], [-12.42, -4.47, 14.89], [-10.51, -6.6, 14.89], [-11.47, 0.01, 16.55], [-11.47, -5.54, 16.55], [-9.55, -2.52, 16.55], [-11.47, -2.5, 16.55], [-9.55, -0.55, 16.55], [-9.55, -4.47, 16.55], [-11.47, 1.97, 16.55], [-14.33, 0.01, 18.2], [-12.42, 3.03, 18.2], [-6.69, -2.52, 18.2], [-8.6, -2.5, 18.2], [-6.69, -0.55, 18.2], [-12.42, -4.47, 18.2], [-10.51, -6.6, 18.2], [-11.43, -0.04, 19.85], [-11.47, -5.56, 19.83], [-9.56, -2.52, 19.84], [-11.47, -2.45, 19.87], [-9.51, -0.55, 19.91], [-9.58, -4.49, 19.86], [-11.47, 1.93, 19.84], [-14.19, 0.07, 21.51], [-12.36, 3.04, 21.5], [-6.73, -2.54, 21.5], [-8.65, -2.65, 21.5], [-6.73, -0.59, 21.51], [-12.54, -4.49, 21.37], [-10.44, -6.49, 21.66], [-11.22, 0.24, 23.12], [-11.52, -5.24, 23.12], [-9.71, -2.46, 23.04], [-11.49, -2.94, 23.08], [-9.51, -0.66, 23.19], [-9.42, -4.32, 23.56], [-11.31, 2.16, 23.14], [-8.98, -4.03, 53.96], [-7.3, 4.0, 53.06], [-7.05, -2.85, 52.51], [-7.55, 1.87, 51.09], [-9.75, 3.05, 50.01], [-5.69, 3.09, 49.3], [-7.91, 4.28, 48.21], [-6.47, -3.07, 46.77], [-8.11, 2.13, 46.27], [-10.28, 3.27, 45.25], [-5.85, 3.21, 43.96], [-8.01, 4.36, 42.95], [-7.73, -2.45, 42.45], [-8.21, 2.2, 41.0], [-10.47, 3.4, 39.96], [-6.39, 3.47, 39.21], [-8.65, 4.66, 38.17], [-7.21, -2.69, 36.72], [-8.85, 2.51, 36.22], [-11.02, 3.65, 35.2], [-6.59, 3.59, 33.92], [-8.75, 4.74, 32.9], [-6.56, 1.36, 32.41], [-8.95, 2.57, 30.95], [-11.17, 3.66, 29.77], [-7.12, 3.87, 29.15], [-9.33, 4.87, 27.88], [-8.08, -2.31, 26.38], [-9.33, 2.7, 26.12], [-8.17, -4.68, 24.94], [-14.71, 1.11, 53.96], [-9.21, 0.57, 53.06], [-12.78, 2.29, 52.51], [-9.46, -1.56, 51.09], [-11.66, -0.38, 50.01], [-7.6, -0.34, 49.3], [-9.82, 0.85, 48.21], [-12.21, 2.07, 46.77], [-10.02, -1.3, 46.27], [-12.19, -0.16, 45.25], [-7.76, -0.22, 43.96], [-9.92, 0.93, 42.95], [-9.64, -5.88, 42.45], [-10.12, -1.23, 41.0], [-12.38, -0.03, 39.96], [-8.3, 0.04, 39.21], [-10.56, 1.23, 38.17], [-12.95, 2.45, 36.72], [-10.76, -0.92, 36.22], [-12.93, 0.22, 35.2], [-8.5, 0.16, 33.92], [-10.66, 1.31, 32.9], [-8.47, -2.07, 32.41], [-10.86, -0.86, 30.95], [-13.08, 0.36, 29.85], [-9.03, 0.37, 29.2], [-11.31, 1.6, 27.86], [-9.79, -5.57, 26.77], [-11.94, -0.48, 25.64], [-14.25, 0.49, 24.76], [-3.24, 6.26, 53.96], [-11.12, -2.86, 53.06], [-14.69, -1.14, 52.51], [-11.37, -4.99, 51.09], [-13.57, -3.81, 50.01], [-9.52, -3.77, 49.3], [-11.73, -2.58, 48.21], [-14.12, -1.35, 46.77], [-11.94, -4.73, 46.27], [-14.11, -3.59, 45.25], [-9.67, -3.65, 43.96], [-11.83, -2.5, 42.95], [-15.38, -0.74, 42.45], [-12.04, -4.66, 41.0], [-14.29, -3.46, 39.96], [-10.21, -3.39, 39.21], [-12.47, -2.2, 38.17], [-14.86, -0.98, 36.72], [-12.67, -4.35, 36.22], [-14.84, -3.21, 35.2], [-10.41, -3.27, 33.92], [-12.57, -2.12, 32.9], [-10.38, -5.5, 32.41], [-12.77, -4.28, 30.95], [-14.95, -3.11, 29.83], [-10.91, -2.98, 29.2], [-13.13, -1.82, 28.16], [-15.66, -0.57, 26.78], [-13.13, -4.12, 26.22], [-15.3, -2.87, 25.56], [-5.16, 2.83, 53.96], [-13.03, -6.29, 53.06], [-3.23, 4.0, 52.51], [-13.28, -8.42, 51.09], [-2.11, 1.34, 50.01], [-11.43, -7.2, 49.3], [-13.64, -6.0, 48.21], [-2.65, 3.79, 46.77], [-0.47, 0.42, 46.27], [-2.64, 1.56, 45.25], [-11.58, -7.08, 43.96], [-13.74, -5.93, 42.95], [-3.91, 4.41, 42.45], [-0.57, 0.48, 41.0], [-2.82, 1.68, 39.96], [-12.13, -6.82, 39.21], [-14.38, -5.63, 38.17], [-3.39, 4.17, 36.72], [-1.21, 0.8, 36.22], [-3.38, 1.93, 35.2], [-12.32, -6.7, 33.92], [-14.48, -5.55, 32.9], [-16.12, -0.36, 32.41], [-1.31, 0.86, 30.95], [-3.49, 2.05, 29.86], [-12.75, -6.52, 29.24], [-1.51, 3.16, 28.1], [-3.99, 4.58, 26.75], [-1.72, 1.02, 26.2], [-3.89, 2.22, 25.57], [-7.07, -0.6, 53.96], [-5.39, 7.43, 53.06], [-5.14, 0.58, 52.51], [-5.64, 5.3, 51.09], [-4.02, -2.09, 50.01], [-3.78, 6.52, 49.3], [-2.18, -0.86, 48.21], [-4.56, 0.36, 46.77], [-6.2, 5.56, 46.27], [-4.55, -1.87, 45.25], [-3.94, 6.64, 43.96], [-2.28, -0.79, 42.95], [-5.82, 0.98, 42.45], [-6.3, 5.62, 41.0], [-4.73, -1.75, 39.96], [-4.48, 6.9, 39.21], [-2.92, -0.48, 38.17], [-5.3, 0.74, 36.72], [-6.94, 5.94, 36.22], [-5.29, -1.5, 35.2], [-4.68, 7.02, 33.92], [-3.02, -0.41, 32.9], [-4.65, 4.79, 32.41], [-7.04, 6.0, 30.95], [-5.44, -1.42, 29.86], [-5.16, 7.2, 29.25], [-3.61, -0.21, 28.14], [-5.95, 1.09, 26.84], [-3.88, -2.27, 26.06], [-6.06, -1.05, 25.2]], "relaxed_positions_A": [[-5.37, 0.28, 6.89], [-9.53, 3.44, 6.78], [-4.01, -2.56, 6.79], [-5.86, -2.84, 6.67], [-3.81, -0.74, 6.55], [-7.58, 4.18, 6.52], [-5.42, 2.14, 6.63], [-8.55, -0.01, 8.18], [-6.66, 3.05, 8.19], [-4.81, 6.09, 8.28], [-6.7, 6.1, 8.34], [-0.88, -0.51, 8.16], [-10.59, 4.14, 8.51], [-8.55, 2.0, 8.19], [-5.71, -0.02, 9.94], [-9.55, 2.96, 9.95], [-7.65, 6.05, 9.96], [-5.73, -2.4, 9.93], [-3.78, -0.5, 9.89], [-7.68, 4.1, 9.92], [-5.75, 1.94, 9.92], [-8.6, 0.01, 11.58], [-6.69, 3.03, 11.58], [-4.78, 6.06, 11.58], [-6.69, 6.07, 11.58], [-0.96, -0.55, 11.58], [-10.51, 4.11, 11.58], [-8.6, 1.97, 11.58], [-5.73, 0.01, 13.24], [-9.55, 3.03, 13.24], [-7.64, 6.06, 13.24], [-5.73, -2.5, 13.24], [-3.82, -0.55, 13.24], [-7.64, 4.11, 13.24], [-5.73, 1.97, 13.24], [-8.6, 0.01, 14.89], [-6.69, 3.03, 14.89], [-4.78, 6.06, 14.89], [-6.69, 6.07, 14.89], [-0.96, -0.55, 14.89], [-10.51, 4.11, 14.89], [-8.6, 1.97, 14.89], [-5.73, 0.01, 16.55], [-9.55, 3.03, 16.55], [-7.64, 6.06, 16.55], [-5.73, -2.5, 16.55], [-3.82, -0.55, 16.55], [-7.64, 4.11, 16.55], [-5.73, 1.97, 16.55], [-8.6, 0.01, 18.2], [-6.69, 3.03, 18.2], [-4.78, 6.06, 18.2], [-6.69, 6.07, 18.2], [-0.96, -0.55, 18.2], [-10.51, 4.11, 18.2], [-8.6, 1.97, 18.2], [-5.75, 0.03, 19.84], [-9.54, 2.99, 19.84], [-7.67, 6.05, 19.82], [-5.75, -2.48, 19.84], [-3.87, -0.55, 19.81], [-7.66, 4.09, 19.85], [-5.74, 2.0, 19.86], [-8.59, 0.08, 21.58], [-6.68, 3.08, 21.56], [-4.77, 6.14, 21.48], [-6.67, 6.07, 21.42], [-1.0, -0.45, 21.38], [-10.55, 4.1, 21.36], [-8.61, 2.03, 21.59], [-5.61, 0.04, 22.98], [-9.51, 3.36, 23.14], [-7.78, 6.0, 23.02], [-5.84, -2.8, 23.11], [-3.84, -0.72, 23.11], [-7.54, 4.17, 23.19], [-5.63, 1.92, 22.97], [-13.01, -8.29, 6.89], [-3.8, 3.44, 6.78], [-15.48, -2.56, 6.79], [-3.95, 5.73, 6.67], [-15.27, -0.74, 6.55], [-15.22, -4.39, 6.52], [-13.06, -6.43, 6.63], [-2.82, -0.01, 8.18], [-14.31, -5.52, 8.19], [-12.45, -2.49, 8.28], [-14.34, -2.48, 8.34], [-12.35, -0.51, 8.16], [-4.85, 4.14, 8.51], [-2.82, 2.0, 8.19], [-17.18, -0.02, 9.94], [-3.82, 2.96, 9.95], [-15.29, -2.52, 9.96], [-3.82, 6.18, 9.93], [-15.24, -0.5, 9.89], [-1.95, 4.1, 9.92], [-13.4, -6.63, 9.92], [-2.87, 0.01, 11.58], [-14.33, -5.54, 11.58], [-12.42, -2.52, 11.58], [-14.33, -2.5, 11.58], [-12.42, -0.55, 11.58], [-4.78, 4.11, 11.58], [-2.87, 1.97, 11.58], [-13.38, -8.57, 13.24], [-3.82, 3.03, 13.24], [-15.29, -2.52, 13.24], [-3.82, 6.07, 13.24], [-15.29, -0.55, 13.24], [-1.91, 4.11, 13.24], [-13.38, -6.6, 13.24], [-2.87, 0.01, 14.89], [-14.33, -5.54, 14.89], [-12.42, -2.52, 14.89], [-14.33, -2.5, 14.89], [-12.42, -0.55, 14.89], [-4.78, 4.11, 14.89], [-2.87, 1.97, 14.89], [-13.38, -8.57, 16.55], [-3.82, 3.03, 16.55], [-15.29, -2.52, 16.55], [-3.82, 6.07, 16.55], [-15.29, -0.55, 16.55], [-1.91, 4.11, 16.55], [-13.38, -6.6, 16.55], [-2.87, 0.01, 18.2], [-14.33, -5.54, 18.2], [-12.42, -2.52, 18.2], [-14.33, -2.5, 18.2], [-12.42, -0.55, 18.2], [-4.78, 4.11, 18.2], [-2.87, 1.97, 18.2], [-17.15, 0.01, 19.78], [-3.82, 3.05, 19.84], [-15.27, -2.53, 19.87], [-3.79, 6.11, 19.82], [-15.22, -0.5, 19.93], [-1.9, 4.09, 19.88], [-13.36, -6.62, 19.81], [-2.92, -0.06, 21.49], [-14.34, -5.68, 21.55], [-12.45, -2.5, 21.52], [-14.35, -2.41, 21.54], [-12.32, -0.52, 21.61], [-4.73, 4.18, 21.52], [-2.87, 1.91, 21.45], [-17.01, -0.03, 22.9], [-3.84, 2.97, 23.02], [-15.39, -2.65, 23.1], [-3.74, 6.51, 23.01], [-14.92, -0.53, 23.38], [-2.03, 4.04, 23.08], [-13.12, -6.7, 23.04], [-11.1, 0.28, 6.89], [-11.44, -5.14, 6.78], [-9.75, -2.56, 6.79], [-11.59, -2.84, 6.67], [-9.54, -0.74, 6.55], [-9.49, -4.39, 6.52], [-11.15, 2.14, 6.63], [-14.28, -0.01, 8.18], [-12.4, 3.05, 8.19], [-6.72, -2.49, 8.28], [-8.61, -2.48, 8.34], [-6.62, -0.51, 8.16], [-12.5, -4.44, 8.51], [-10.46, -6.57, 8.19], [-11.45, -0.02, 9.94], [-11.46, -5.61, 9.95], [-9.56, -2.52, 9.96], [-11.46, -2.4, 9.93], [-9.51, -0.5, 9.89], [-9.59, -4.48, 9.92], [-11.49, 1.94, 9.92], [-14.33, 0.01, 11.58], [-12.42, 3.03, 11.58], [-6.69, -2.52, 11.58], [-8.6, -2.5, 11.58], [-6.69, -0.55, 11.58], [-12.42, -4.47, 11.58], [-10.51, -6.6, 11.58], [-11.47, 0.01, 13.24], [-11.47, -5.54, 13.24], [-9.55, -2.52, 13.24], [-11.47, -2.5, 13.24], [-9.55, -0.55, 13.24], [-9.55, -4.47, 13.24], [-11.47, 1.97, 13.24], [-14.33, 0.01, 14.89], [-12.42, 3.03, 14.89], [-6.69, -2.52, 14.89], [-8.6, -2.5, 14.89], [-6.69, -0.55, 14.89], [-12.42, -4.47, 14.89], [-10.51, -6.6, 14.89], [-11.47, 0.01, 16.55], [-11.47, -5.54, 16.55], [-9.55, -2.52, 16.55], [-11.47, -2.5, 16.55], [-9.55, -0.55, 16.55], [-9.55, -4.47, 16.55], [-11.47, 1.97, 16.55], [-14.33, 0.01, 18.2], [-12.42, 3.03, 18.2], [-6.69, -2.52, 18.2], [-8.6, -2.5, 18.2], [-6.69, -0.55, 18.2], [-12.42, -4.47, 18.2], [-10.51, -6.6, 18.2], [-11.43, -0.02, 19.85], [-11.48, -5.56, 19.85], [-9.57, -2.53, 19.84], [-11.48, -2.46, 19.86], [-9.51, -0.55, 19.89], [-9.59, -4.49, 19.85], [-11.48, 1.94, 19.83], [-14.2, 0.1, 21.53], [-12.37, 3.04, 21.5], [-6.74, -2.54, 21.5], [-8.66, -2.65, 21.5], [-6.73, -0.59, 21.51], [-12.56, -4.48, 21.37], [-10.46, -6.45, 21.69], [-11.24, 0.25, 23.13], [-11.6, -5.2, 23.16], [-9.72, -2.45, 23.05], [-11.49, -2.91, 23.05], [-9.51, -0.65, 23.17], [-9.44, -4.28, 23.63], [-11.31, 2.17, 23.12], [-8.9, -4.05, 53.97], [-7.22, 3.98, 53.07], [-6.98, -2.87, 52.52], [-7.48, 1.85, 51.1], [-9.68, 3.03, 50.01], [-5.62, 3.07, 49.31], [-7.84, 4.26, 48.22], [-6.4, -3.09, 46.78], [-8.04, 2.11, 46.28], [-10.21, 3.25, 45.26], [-5.77, 3.19, 43.97], [-7.94, 4.34, 42.96], [-7.66, -2.47, 42.46], [-8.14, 2.18, 41.0], [-10.39, 3.38, 39.97], [-6.32, 3.45, 39.22], [-8.58, 4.64, 38.18], [-7.14, -2.71, 36.73], [-8.78, 2.49, 36.23], [-10.95, 3.63, 35.21], [-6.51, 3.57, 33.93], [-8.68, 4.72, 32.91], [-6.49, 1.34, 32.42], [-8.88, 2.55, 30.96], [-11.06, 3.66, 29.73], [-7.03, 3.83, 29.15], [-9.17, 4.79, 27.82], [-8.0, -2.32, 26.47], [-9.23, 2.62, 26.11], [-8.17, -4.62, 24.95], [-14.64, 1.09, 53.97], [-9.14, 0.55, 53.07], [-12.71, 2.27, 52.52], [-9.39, -1.58, 51.1], [-11.59, -0.4, 50.01], [-7.53, -0.36, 49.31], [-9.75, 0.84, 48.22], [-12.13, 2.06, 46.78], [-9.95, -1.32, 46.28], [-12.12, -0.18, 45.26], [-7.69, -0.24, 43.97], [-9.85, 0.91, 42.96], [-9.57, -5.9, 42.46], [-10.05, -1.25, 41.0], [-12.3, -0.05, 39.97], [-8.23, 0.02, 39.22], [-10.49, 1.21, 38.18], [-12.87, 2.43, 36.73], [-10.69, -0.94, 36.23], [-12.86, 0.2, 35.21], [-8.42, 0.14, 33.93], [-10.59, 1.29, 32.91], [-8.4, -2.09, 32.42], [-10.79, -0.87, 30.96], [-13.0, 0.34, 29.87], [-8.98, 0.35, 29.21], [-11.18, 1.61, 27.88], [-9.73, -5.57, 26.83], [-12.02, -0.44, 25.55], [-14.33, 0.53, 24.77], [-3.17, 6.24, 53.97], [-11.05, -2.88, 53.07], [-14.62, -1.16, 52.52], [-11.3, -5.01, 51.1], [-13.5, -3.82, 50.01], [-9.44, -3.79, 49.31], [-11.66, -2.59, 48.22], [-14.04, -1.37, 46.78], [-11.86, -4.75, 46.28], [-14.03, -3.61, 45.26], [-9.6, -3.67, 43.97], [-11.76, -2.52, 42.96], [-15.3, -0.76, 42.46], [-11.96, -4.68, 41.0], [-14.21, -3.48, 39.97], [-10.14, -3.41, 39.22], [-12.4, -2.22, 38.18], [-14.78, -0.99, 36.73], [-12.6, -4.37, 36.23], [-14.77, -3.23, 35.21], [-10.34, -3.29, 33.93], [-12.5, -2.14, 32.91], [-10.31, -5.52, 32.42], [-12.7, -4.3, 30.96], [-14.88, -3.15, 29.81], [-10.86, -3.0, 29.23], [-13.08, -1.82, 28.26], [-15.64, -0.64, 26.82], [-12.9, -4.2, 26.13], [-15.13, -2.91, 25.57], [-5.08, 2.81, 53.97], [-12.96, -6.31, 53.07], [-3.15, 3.99, 52.52], [-13.21, -8.44, 51.1], [-2.03, 1.32, 50.01], [-11.35, -7.22, 49.31], [-13.57, -6.02, 48.22], [-2.58, 3.77, 46.78], [-0.4, 0.4, 46.28], [-2.57, 1.54, 45.26], [-11.51, -7.1, 43.97], [-13.67, -5.95, 42.96], [-3.84, 4.39, 42.46], [-0.5, 0.46, 41.0], [-2.75, 1.66, 39.97], [-12.05, -6.84, 39.22], [-14.31, -5.64, 38.18], [-3.32, 4.15, 36.73], [-1.14, 0.78, 36.23], [-3.31, 1.92, 35.21], [-12.25, -6.72, 33.93], [-14.41, -5.57, 32.91], [-16.04, -0.38, 32.42], [-1.24, 0.84, 30.96], [-3.36, 2.06, 29.79], [-12.64, -6.58, 29.26], [-1.35, 3.09, 28.03], [-3.81, 4.54, 26.79], [-1.66, 0.98, 26.17], [-3.85, 2.2, 25.58], [-6.99, -0.62, 53.97], [-5.31, 7.41, 53.07], [-5.07, 0.56, 52.52], [-5.56, 5.28, 51.1], [-3.94, -2.11, 50.01], [-3.71, 6.5, 49.31], [-2.1, -0.88, 48.22], [-4.49, 0.34, 46.78], [-6.13, 5.54, 46.28], [-4.48, -1.89, 45.26], [-3.86, 6.62, 43.97], [-2.2, -0.81, 42.96], [-5.75, 0.96, 42.46], [-6.23, 5.61, 41.0], [-4.66, -1.77, 39.97], [-4.41, 6.88, 39.22], [-2.84, -0.5, 38.18], [-5.23, 0.72, 36.73], [-6.87, 5.92, 36.23], [-5.22, -1.51, 35.21], [-4.6, 7.0, 33.93], [-2.94, -0.43, 32.91], [-4.58, 4.77, 32.42], [-6.97, 5.98, 30.96], [-5.34, -1.43, 29.85], [-5.12, 7.18, 29.26], [-3.54, -0.21, 28.17], [-5.89, 1.08, 26.98], [-3.8, -2.27, 26.02], [-6.03, -1.01, 25.31]], "largest_force_eV_per_A": 0.066}, "run_times": ["structure search with the learned potential PET-MAD and D3 (381 atoms): 1,099 s on 16 vCPUs (AMD EPYC).", "r²SCAN+rVV10 potentials and edges of a bulk crystal in our DFT code, 2 runs (7 to 10 atoms): 6 to 7 s each on 16 vCPUs (AMD EPYC).", "HSE06 band edges of a bulk crystal in our DFT code, 2 runs (7 to 10 atoms): 10 to 19 s each on 16 vCPUs (AMD EPYC).", "r²SCAN+rVV10 relaxation of a slab in our DFT code (381 atoms): 3,628 s on 60 vCPUs (Intel Xeon).", "r²SCAN+rVV10 single point of a slab in our DFT code (381 atoms): 770 s on 60 vCPUs (Intel Xeon).", "r²SCAN+rVV10 relaxation of a slab in our DFT code, 2 runs (150 to 231 atoms): 535 to 636 s each on 16 vCPUs (Intel Xeon).", "r²SCAN+rVV10 single point of a slab in our DFT code, 2 runs (150 to 231 atoms): 242 to 290 s each on 16 vCPUs (Intel Xeon)."]}